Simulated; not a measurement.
{"series": "Wet etching by two HF, with 3 further water molecules: Si(OH)₂ in a ring of O and SiH₂", "what_changes": "the ring's size", "about": "These values are gathered from the members' own records, and the series may have further members that aren't given here. A pair of members is compared in the methods that have both. The methods disagree on it if two put it in opposite orders, each by more than any stated margin, and it's otherwise too close to tell if one is within that margin. Signs are counted likewise. A percentage is null where the mean size is within the margin. Agreement between methods doesn't show that they're right.", "quantities": [{"quantity": "the free-energy barrier at 25 °C, in kJ/mol, as the largest rise from the separate reactants, their complex or an intermediate", "methods_and_checks": ["Each cluster is a free molecule, whose name gives the bond that breaks after a dash, or as atoms 1 and 2 of its SMILES, and one step's rate isn't a film's etch rate. The functionals' values are def2-TZVPD single points by PySCF 2.15.1, in SMD water unless another continuum is named, on B3LYP-D4's structures, which a learned potential proposed, and with B3LYP-D4's vibrations. Any CCSD(T) is Psi4 1.11's DLPNO, with MP2's correction to the basis limit and ωB97M-V's solvation. The separate reactants are the cluster alone, and the etchant with its waters, each at 1 mol/L but for water, which is pure. Every method's barrier is along the path whose top is the lowest found by ωB97M-V, though it may start from a minimum beside that path, and every method's highest free energy is on that same path, which needn't be the lowest by the other methods. These calculations missed their check against measurements. ωB97M-V's barriers are 13 kJ/mol (17%) off on average for molecules in water, and order 49 of 53 clearly different pairs rightly, but its differences are about as far off as the measured ones are large. Against films' etch rates it's 27 kJ/mol (30%) off for Si, Ge and their compounds, and 44 (54%) too low for metals' oxides. It orders only 24 of 35 clear pairs of films rightly, and wrongly makes nitride faster than silica in dilute HF, and Ge slower than Si in H₂O₂.", "The etchant's parts start together, and the cost of bringing them together from a dilute bath is left out."], "members": [{"member": "Si(OH)₂–O in the ring Si(OH)₂O(SiH₂O)", "note": "Associative. Its zero leaves out the coming together of HF and HF from a dilute bath, whose free energy is +4 kJ/mol by ωB97M-V at 1 mol/L, from three waters round each.", "ωB97M-V": 32.6, "PBE0-D3(BJ)": 35.2, "r²SCAN-D4": 25.5, "LC-ωPBE-D3(BJ)": 35.7, "CCSD(T)": 42.0, "ωB97M-V in C-PCM": 41.1}, {"member": "Si(OH)₂–O in the ring Si(OH)₂O(SiH₂O)₂", "note": "Associative. Its zero leaves out the coming together of HF and HF from a dilute bath, whose free energy is +4 kJ/mol by ωB97M-V at 1 mol/L, from three waters round each.", "ωB97M-V": 53.4, "PBE0-D3(BJ)": 55.1, "r²SCAN-D4": 48.7, "LC-ωPBE-D3(BJ)": 55.0, "ωB97M-V in C-PCM": 65.6}, {"member": "Si(OH)₂–O in the ring Si(OH)₂O(SiH₂O)₃", "note": "Associative. Its zero leaves out the coming together of HF and HF from a dilute bath, whose free energy is +4 kJ/mol by ωB97M-V at 1 mol/L, from three waters round each.", "ωB97M-V": 53.6, "PBE0-D3(BJ)": 59.9, "r²SCAN-D4": 50.4, "LC-ωPBE-D3(BJ)": 56.9, "ωB97M-V in C-PCM": 63.4}, {"member": "Si(OH)₂–O in the ring Si(OH)₂O(SiH₂O)₄", "note": "Associative. Its zero leaves out the coming together of HF and HF from a dilute bath, whose free energy is +4 kJ/mol by ωB97M-V at 1 mol/L, from three waters round each. Its record lists a doubt.", "ωB97M-V": 50.5, "PBE0-D3(BJ)": 54.0, "r²SCAN-D4": 44.2, "LC-ωPBE-D3(BJ)": 53.4, "ωB97M-V in C-PCM": 60.3}], "agreement": {"margin": 4.0, "all methods": {"on_each_member's_sign": {"agree": 4, "disagree": 0}, "on_each_pair's_order": {"agree": 3, "disagree": 0, "too_close_to_tell": 3}}, "PBE0-D3(BJ) against ωB97M-V": {"on_each_member's_sign": {"agree": 4, "disagree": 0}, "on_each_pair's_order": {"agree": 3, "disagree": 0, "too_close_to_tell": 3}, "mean_difference": 3.53, "mean_absolute_difference_as_percent_of_the_mean_size": 7.4, "mean_absolute_difference_in_changes_between_members_as_percent_of_their_mean_size": 22.3}, "r²SCAN-D4 against ωB97M-V": {"on_each_member's_sign": {"agree": 4, "disagree": 0}, "on_each_pair's_order": {"agree": 3, "disagree": 0, "too_close_to_tell": 3}, "mean_difference": -5.32, "mean_absolute_difference_as_percent_of_the_mean_size": 11.2, "mean_absolute_difference_in_changes_between_members_as_percent_of_their_mean_size": 20.2}, "LC-ωPBE-D3(BJ) against ωB97M-V": {"on_each_member's_sign": {"agree": 4, "disagree": 0}, "on_each_pair's_order": {"agree": 3, "disagree": 0, "too_close_to_tell": 3}, "mean_difference": 2.72, "mean_absolute_difference_as_percent_of_the_mean_size": 5.7, "mean_absolute_difference_in_changes_between_members_as_percent_of_their_mean_size": 8.0}, "ωB97M-V in C-PCM against ωB97M-V": {"on_each_member's_sign": {"agree": 4, "disagree": 0}, "on_each_pair's_order": {"agree": 3, "disagree": 0, "too_close_to_tell": 3}, "mean_difference": 10.1, "mean_absolute_difference_as_percent_of_the_mean_size": 21.2, "mean_absolute_difference_in_changes_between_members_as_percent_of_their_mean_size": 16.8}}}, {"quantity": "the path's highest free energy above the separate reactants at 25 °C, in kJ/mol", "methods_and_checks": ["Each cluster is a free molecule, whose name gives the bond that breaks after a dash, or as atoms 1 and 2 of its SMILES, and one step's rate isn't a film's etch rate. The functionals' values are def2-TZVPD single points by PySCF 2.15.1, in SMD water unless another continuum is named, on B3LYP-D4's structures, which a learned potential proposed, and with B3LYP-D4's vibrations. Any CCSD(T) is Psi4 1.11's DLPNO, with MP2's correction to the basis limit and ωB97M-V's solvation. The separate reactants are the cluster alone, and the etchant with its waters, each at 1 mol/L but for water, which is pure. Every method's barrier is along the path whose top is the lowest found by ωB97M-V, though it may start from a minimum beside that path, and every method's highest free energy is on that same path, which needn't be the lowest by the other methods. These calculations missed their check against measurements. ωB97M-V's barriers are 13 kJ/mol (17%) off on average for molecules in water, and order 49 of 53 clearly different pairs rightly, but its differences are about as far off as the measured ones are large. Against films' etch rates it's 27 kJ/mol (30%) off for Si, Ge and their compounds, and 44 (54%) too low for metals' oxides. It orders only 24 of 35 clear pairs of films rightly, and wrongly makes nitride faster than silica in dilute HF, and Ge slower than Si in H₂O₂.", "The etchant's parts start together, and the cost of bringing them together from a dilute bath is left out."], "members": [{"member": "Si(OH)₂–O in the ring Si(OH)₂O(SiH₂O)", "ωB97M-V": 32.6, "PBE0-D3(BJ)": 35.2, "r²SCAN-D4": 25.5, "LC-ωPBE-D3(BJ)": 35.7, "CCSD(T)": 42.0, "ωB97M-V in C-PCM": 41.1}, {"member": "Si(OH)₂–O in the ring Si(OH)₂O(SiH₂O)₂", "ωB97M-V": 53.4, "PBE0-D3(BJ)": 55.1, "r²SCAN-D4": 48.7, "LC-ωPBE-D3(BJ)": 55.0, "ωB97M-V in C-PCM": 65.6}, {"member": "Si(OH)₂–O in the ring Si(OH)₂O(SiH₂O)₃", "ωB97M-V": 53.6, "PBE0-D3(BJ)": 59.9, "r²SCAN-D4": 50.4, "LC-ωPBE-D3(BJ)": 56.9, "ωB97M-V in C-PCM": 63.4}, {"member": "Si(OH)₂–O in the ring Si(OH)₂O(SiH₂O)₄", "ωB97M-V": 50.5, "PBE0-D3(BJ)": 54.0, "r²SCAN-D4": 44.2, "LC-ωPBE-D3(BJ)": 53.4, "ωB97M-V in C-PCM": 60.3}], "agreement": {"margin": 4.0, "all methods": {"on_each_member's_sign": {"agree": 4, "disagree": 0}, "on_each_pair's_order": {"agree": 3, "disagree": 0, "too_close_to_tell": 3}}, "PBE0-D3(BJ) against ωB97M-V": {"on_each_member's_sign": {"agree": 4, "disagree": 0}, "on_each_pair's_order": {"agree": 3, "disagree": 0, "too_close_to_tell": 3}, "mean_difference": 3.53, "mean_absolute_difference_as_percent_of_the_mean_size": 7.4, "mean_absolute_difference_in_changes_between_members_as_percent_of_their_mean_size": 22.3}, "r²SCAN-D4 against ωB97M-V": {"on_each_member's_sign": {"agree": 4, "disagree": 0}, "on_each_pair's_order": {"agree": 3, "disagree": 0, "too_close_to_tell": 3}, "mean_difference": -5.32, "mean_absolute_difference_as_percent_of_the_mean_size": 11.2, "mean_absolute_difference_in_changes_between_members_as_percent_of_their_mean_size": 20.2}, "LC-ωPBE-D3(BJ) against ωB97M-V": {"on_each_member's_sign": {"agree": 4, "disagree": 0}, "on_each_pair's_order": {"agree": 3, "disagree": 0, "too_close_to_tell": 3}, "mean_difference": 2.72, "mean_absolute_difference_as_percent_of_the_mean_size": 5.7, "mean_absolute_difference_in_changes_between_members_as_percent_of_their_mean_size": 8.0}, "ωB97M-V in C-PCM against ωB97M-V": {"on_each_member's_sign": {"agree": 4, "disagree": 0}, "on_each_pair's_order": {"agree": 3, "disagree": 0, "too_close_to_tell": 3}, "mean_difference": 10.1, "mean_absolute_difference_as_percent_of_the_mean_size": 21.2, "mean_absolute_difference_in_changes_between_members_as_percent_of_their_mean_size": 16.8}}}]}